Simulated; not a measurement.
{"property": "nucleation of a metal on a surface: a small cluster", "metal": "Ni", "atoms": 2, "substrate": "bare InP(110)", "series": ["Ni clusters on bare InP(110), by the number of atoms", "Clusters of 2 atoms on bare InP(110), by the metal", "Clusters of 2 Ni atoms, by the substrate"], "slab": "The slab was cut from the bulk crystal, with 5 atomic layers and a bare, relaxed back. The lowest 2 are held. Its cell has 60 atoms.", "method": "Plane-wave PAW DFT, with a dipole correction, a 2×2 k-mesh shifted off Γ and 0.03 eV of Gaussian smearing, from which the energies are extrapolated to none. r²SCAN+rVV10 (cutoff 510 eV) chose the structures. PBEsol (420 eV) and rev-vdW-DF2 (420 eV) relaxed those again wherever they give a value, with no wider search. All are on r²SCAN+rVV10's lattice. HSE06+D3(BJ) (420 eV) gives single points on r²SCAN+rVV10's structures. In the DFT code each final energy had a search for lower electronic states with collinear spins, which doesn't try every magnetic order. There is no spin–orbit, zero-point or thermal term, and no vibrations were calculated. The free atom is in each method's lowest state, which needn't be the real atom's.", "search": "The learned potentials PET-MAD-S v1.6.0 and PET-OMat-S v1.0.0 (with D3) and a third one relaxed 486 random, grown and altered starts, some of them as deep as the lone adatom, and any that split or came within 4.3 Å of its periodic image was dropped. r²SCAN+rVV10 at 450 eV on a 1×1 k-mesh shifted off Γ began to relax 12 of their low structures, and went on with 1, of which 1 had the full settings. A potential also chose some of the relaxations' steps, but every structure here ends on DFT's own forces (at most 0.06 eV/Å, or 0.08 in the other relaxed methods). The lone adatom was relaxed from a structure that another search had found.", "definitions": "On the learned potentials most of this metal's clusters break bonds of this surface, so flat and heaped ones aren't compared. The energies are of the lowest structure that was met by relaxing clusters onto the surface, and include any reaction, so the binding against free atoms is only a lower bound. A positive binding is a gain.", "known_errors": "This method missed our own marks against measurements. In r²SCAN+rVV10, dimers' binding on metals had a median error of 47% (0.09 eV; always guessing the measured median gives 34%), too strong in 6 of 14, with the right sign in 10 of 11 changes over 0.1 eV. Lone atoms' binding, nearly all on metals, had a median error of 26% (0.53 eV; always guessing the measured median gives 15%), too strong in 21 of 26, with the right sign in 48 of 62 changes over 0.1 eV. Whether the flat cluster of six is the lower gave the observed wetting in 50 of 59 pairs, and wrongly said 'wets' in 9 and 'does not wet' in 0, while guessing that metals alone are wetted gets 50. No nitride, silica or passivated face was among these. A search of twice the effort from another seed, on 5 random pairs of this sort, ended over 0.1 eV lower for 3 of 10 structures and as much higher for 1 (by at most 0.6 eV, or 4% of that one's binding against free atoms).", "doubts": ["Some of these results are doubtful; see the notes after them."], "energies_eV": {"binding per atom, against lone adatoms": {"r²SCAN+rVV10": 0.51, "PBEsol": 0.48, "rev-vdW-DF2": 0.69, "HSE06+D3(BJ)": 0.3}, "energy per atom over the bulk metal": {"r²SCAN+rVV10": 0.56, "PBEsol": 0.29, "rev-vdW-DF2": 0.28}, "binding per atom, against free atoms": {"r²SCAN+rVV10": 4.28, "PBEsol": 5.16, "rev-vdW-DF2": 4.6, "HSE06+D3(BJ)": 3.29}}, "agreement_on_the_sign": {"binding per atom, against lone adatoms": "all 4 methods agree"}, "structures_in_r²SCAN+rVV10": {"surface_cell_ang": [[12.49, 0.0], [0.0, 11.77]], "lowest": {"shape": "a line", "distances_between_neighbours_ang": [2.4], "each_atom's_nearest_in_the_slab_ang": ["P 2.15, P 2.16, P 2.18", "P 2.17, P 2.24, P 2.27, In 2.44"], "heights_over_the_clean_slab's_highest_atom_but_H_ang": [-0.72, -1.63], "slab_bonds_parted": {"In–P": 2}, "largest_move_of_a_slab_atom_but_H_ang": 2.7, "bader_charge_e": 0.1, "atoms'_Hirshfeld_moments_muB": [0.0, 0.0], "moment_of_the_cell_muB": 0.0, "highest_filled_and_lowest_empty_level_on_the_mesh_from_the_vacuum_eV": [-4.74, -3.8], "binding_within_the_cluster_lifted_off_and_frozen_eV": 1.85, "binding_of_that_frozen_cluster_to_the_slab_eV": 6.71, "distance_to_its_periodic_image_ang": 10.7, "atoms_from_its_middle_ang": ["Ni 0.95 0.58 0.46", "Ni -0.95 -0.58 -0.46"], "nearest_slab_atoms_ang": ["P 1.10 -0.97 -1.04", "P 2.72 1.62 1.11", "P -1.09 1.28 0.79", "P -3.10 -1.03 -1.02", "In -1.04 -2.91 -1.15", "In 0.55 -1.47 2.07", "In -3.57 0.84 0.70"]}}, "states_in_HSE06+D3(BJ)": {"lowest": {"moment_of_the_cell_muB": 0.0, "highest_filled_and_lowest_empty_level_on_the_mesh_from_the_vacuum_eV": [-5.01, -3.48]}, "clean slab": {"band_edges_from_the_vacuum_on_a_2x2_mesh_through_Gamma_eV": [-5.6, -3.9]}}, "lone_adatom": {"binding_against_the_free_atom_eV": {"r²SCAN+rVV10": 3.77, "PBEsol": 4.68, "rev-vdW-DF2": 3.91, "HSE06+D3(BJ)": 2.99}, "in_r²SCAN+rVV10": {"each_atom's_nearest_in_the_slab_ang": ["P 2.19, P 2.29, In 2.44"], "heights_over_the_clean_slab's_highest_atom_but_H_ang": [-2.32], "largest_move_of_a_slab_atom_but_H_ang": 0.3, "bader_charge_e": -0.11, "atoms'_Hirshfeld_moments_muB": [0.0], "moment_of_the_cell_muB": 0.0, "highest_filled_and_lowest_empty_level_on_the_mesh_from_the_vacuum_eV": [-4.97, -3.84]}}, "free_atom's_unpaired_electrons": {"r²SCAN+rVV10": 2.0, "PBEsol": 2.0, "rev-vdW-DF2": 2.0, "HSE06+D3(BJ)": 2.0}, "bulk_metal_cohesive_energy_eV": {"r²SCAN+rVV10": 4.85, "PBEsol": 5.46, "rev-vdW-DF2": 4.88}, "clean_slab_in_r²SCAN+rVV10": {"band_edges_from_the_vacuum_on_a_2x2_mesh_through_Gamma_eV": [-5.41, -4.07]}, "notes_on_the_results": {"doubts": ["The lone adatom lies 2.3 Å below the slab's highest atom but H, and so in the surface or a hollow of it.", "An atom of the lowest cluster lies 1.6 Å below the slab's highest atom but H, and so in the surface or a hollow of it.", "In r²SCAN+rVV10 the lone adatom has sunk into the surface, while 1 of the 2 atoms of the cluster that the energies use lies over 1.5 Å higher. So its bindings against lone adatoms include the cost of bringing those up, and don't say how atoms bind when they meet on top of the surface.", "On the learned potentials, bonds of the slab parted under 72% of the clusters of four that were let down on it. Such structures are many, so a lower one may well have been missed, for the lone adatom too.", "The program questioned the state or energy of the free atom in rev-vdW-DF2 (unfinished_search)."]}, "run_times": ["relaxations with a learned potential, and not DFT, 3 runs (61 to 62 atoms): 7 to 12 s each on one shared H100.", "search for a cluster's structures on the learned potential PET-MAD-S v1.6.0, 2 runs (61 to 62 atoms): 241 to 757 s each on 8 vCPUs (AMD EPYC).", "search for a cluster's structures on the learned potential PET-OMat-S v1.0.0, 2 runs (61 to 62 atoms): 194 to 540 s each on 8 vCPUs (AMD EPYC).", "r²SCAN+rVV10 points of a first look at a cluster, in the DFT code, 11 runs (61 to 62 atoms): 139 to 291 s each on 8 vCPUs (AMD EPYC 9755).", "r²SCAN+rVV10 points of a first look at a cluster (first steps chosen on PET-MAD-S v1.6.0, corrected to them), in the DFT code, 2 runs (61 to 62 atoms): 276 to 394 s each on 8 vCPUs (AMD EPYC 9755, Intel Xeon).", "r²SCAN+rVV10 points of a first look at a cluster (first steps chosen on PET-OMat-S v1.0.0, corrected to them), in the DFT code, 3 runs (61 to 62 atoms): 172 to 331 s each on 8 vCPUs (AMD EPYC 9755).", "r²SCAN+rVV10 points that relax a cluster (first steps chosen on PET-MAD-S v1.6.0, corrected to them), in the DFT code (62 atoms): 228 s on 8 vCPUs (AMD EPYC 9755).", "r²SCAN+rVV10 points that relax a cluster, with the search for lower states (first steps chosen on PET-MAD-S v1.6.0, corrected to them), in the DFT code (62 atoms): 681 s on 16 vCPUs (AMD EPYC 9755).", "search for a cluster's structures at the lone adatom's depth, on the learned potential PET-MAD-S v1.6.0 (62 atoms): 65 s on 16 vCPUs (AMD EPYC).", "search for a cluster's structures at the lone adatom's depth, on the learned potential PET-OMat-S v1.0.0 (62 atoms): 79 s on 16 vCPUs (AMD EPYC).", "r²SCAN+rVV10 points of a first look at a cluster (first steps chosen on PET-MAD-S v1.6.0, corrected to them), in the DFT code, 2 runs (62 atoms): 28 to 40 s each on one H100.", "r²SCAN+rVV10 points of a first look at a cluster (first steps chosen on PET-OMat-S v1.0.0, corrected to them), in the DFT code, 2 runs (62 atoms): 24 to 25 s each on one H100.", "PBEsol points that relax a cluster, with the search for lower states (first steps chosen on PET-MAD-S v1.6.0, corrected to them), in the DFT code (62 atoms): 143 s on 16 vCPUs (Intel Xeon).", "rev-vdW-DF2 points that relax a cluster, with the search for lower states (first steps chosen on PET-MAD-S v1.6.0, corrected to them), in the DFT code (62 atoms): 182 s on 16 vCPUs (Intel Xeon).", "HSE06+D3(BJ) single point of a cluster on its slab, with the search for lower states, in the DFT code, 2 runs (61 to 62 atoms): 634 to 4,000 s each on 32 vCPUs (AMD EPYC, Intel Xeon).", "r²SCAN+rVV10 single points of a cluster lifted off its slab, with the search for lower states, in the DFT code (2 atoms): 432 s on 8 vCPUs (AMD EPYC 9755).", "r²SCAN+rVV10 relaxation of a clean slab (60 atoms): 79 s on 16 vCPUs (AMD EPYC).", "test of whether clusters break a slab's bonds, on the learned potential PET-MAD-S v1.6.0 (64 atoms): 264 s on 4 vCPUs (AMD EPYC).", "test of whether clusters break a slab's bonds, on the learned potential PET-OMat-S v1.0.0 (64 atoms): 91 s on 4 vCPUs (Intel Xeon).", "drawing of a cluster's random starts, 5 runs (61 to 63 atoms): 3 to 4 s each on 4 vCPUs (AMD EPYC, Intel Xeon).", "r²SCAN+rVV10 points that relax a cluster, in the DFT code, 2 runs (61 atoms): 42 to 52 s each on 8 vCPUs (AMD EPYC 9755).", "r²SCAN+rVV10 points that relax a cluster (first steps chosen on PET-OMat-S v1.0.0, corrected to them), in the DFT code, 2 runs (61 atoms): 54 to 57 s each on 8 vCPUs (AMD EPYC 9755, Intel Xeon).", "r²SCAN+rVV10 points that relax a cluster, with the search for lower states, in the DFT code (61 atoms): 256 s on 16 vCPUs (AMD EPYC).", "r²SCAN+rVV10 points that relax a cluster, with the search for lower states (first steps chosen on PET-OMat-S v1.0.0, corrected to them), in the DFT code (61 atoms): 294 s on 16 vCPUs (Intel Xeon).", "PBEsol relaxation of a clean slab, 2 runs (60 atoms): 11 to 75 s each on 16 vCPUs (AMD EPYC).", "PBEsol points that relax a cluster, with the search for lower states, in the DFT code (61 atoms): 86 s on 16 vCPUs (Intel Xeon 6975P-C).", "rev-vdW-DF2 relaxation of a clean slab, 2 runs (60 atoms): 16 to 112 s each on 16 vCPUs (AMD EPYC).", "rev-vdW-DF2 points that relax a cluster, with the search for lower states, in the DFT code (61 atoms): 115 s on 16 vCPUs (Intel Xeon).", "r²SCAN+rVV10 points that relax a cluster, with the search for lower states, in the DFT code (61 atoms): 20 s on one H100.", "PBEsol points that relax a cluster, with the search for lower states, in the DFT code (61 atoms): 18 s on one H100.", "rev-vdW-DF2 points that relax a cluster, with the search for lower states, in the DFT code (61 atoms): 17 s on one H100.", "HSE06+D3(BJ) single point of a cluster on its slab, with the search for lower states, in the DFT code (61 atoms): 47 s on one H100.", "r²SCAN+rVV10 single point of a clean slab, with the search for lower states, in the DFT code (60 atoms): 176 s on 16 vCPUs (Intel Xeon 6975P-C).", "r²SCAN+rVV10 states of a free atom in the DFT code (1 atoms): 150 s on 8 vCPUs (AMD EPYC).", "r²SCAN+rVV10 relaxation of a bulk metal in the DFT code (1 atoms): 9 s on 8 vCPUs (AMD EPYC).", "r²SCAN+rVV10 single point of a clean slab, for its band edges, in the DFT code (60 atoms): 10 s on one H200.", "PBEsol single point of a clean slab, with the search for lower states, in the DFT code (60 atoms): 40 s on 16 vCPUs (AMD EPYC).", "PBEsol states of a free atom in the DFT code (1 atoms): 58 s on 8 vCPUs (AMD EPYC).", "PBEsol relaxation of a bulk metal in the DFT code (1 atoms): 9 s on 8 vCPUs (AMD EPYC).", "rev-vdW-DF2 single point of a clean slab, with the search for lower states, in the DFT code (60 atoms): 50 s on 16 vCPUs (AMD EPYC).", "rev-vdW-DF2 states of a free atom in the DFT code (1 atoms): 288 s on 8 vCPUs (AMD EPYC).", "rev-vdW-DF2 relaxation of a bulk metal in the DFT code (1 atoms): 9 s on 8 vCPUs (AMD EPYC).", "HSE06+D3(BJ) single point of a clean slab, with the search for lower states, in the DFT code (60 atoms): 35 s on one H200.", "HSE06+D3(BJ) states of a free atom in the DFT code (1 atoms): 130 s on 8 vCPUs (AMD EPYC).", "HSE06+D3(BJ) single point of a clean slab, for its band edges, in the DFT code (60 atoms): 12 s on one H200."]}